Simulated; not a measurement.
{"material": "I-42d AgAlSe₂(110) on Fmmm Rb₂P₃(001)", "family": "junctions of semiconductors and insulators", "design": {"substrate": "Rb2P3", "film": "AgAlSe2", "fit": 1}, "method": "One abrupt interface between two stoichiometric slabs in vacuum, at 0 K, with the film strained to the substrate. Indices are on the axes of each space group's standard setting. Each crystal was relaxed beforehand in r²SCAN+rVV10 in VASP. The learned potential PET-MAD ranked its faces and endings, and with D3 chose the arrangement, and but for magnetic metals and some other magnets set the film's thinning and inner displacements and each slab's far face, which DFT holds as they are. r²SCAN+rVV10 in our DFT code (PAW, 480 eV, dipole correction) relaxed up to 6 Å on each side of the interface, and the same atoms of each slab alone, for up to three pairs of endings. The values are those of the pair with the highest work of separation less the cost of its two cuts, which is the potential's less what the bare slabs gain in DFT. Band edges are those of the unstrained bulk crystals in HSE06, plus any spin–orbit shift from r²SCAN in VASP, lined up by the atoms' potentials in each slab's middle, and followed to the interface along any field there.", "check_against_measurements": {"summary": "The valence offsets were compared with published measurements on 103 pairs, whatever face was measured, and the conduction offsets on 40, many of them derived from measured gaps. They were 0.91 and 0.93 eV off (root mean square). Half of the valence offsets were within 0.38 eV, but 19 missed by over 1 eV, and the worst by 3.9 eV. Sorted afterwards, those with a face that is said to be made neutral by a partly filled plane, or with a warning of a field, did no better than predicting no change, and those with a gap of over 6 eV were about 1.2 eV off. The work and the dipole are unchecked. About a fifth of the library was added after this comparison: most of its magnets, ordered alloys and semimetals, every crystal of over 24 atoms, and those with Pr, Nd or a noble gas.", "properties": {"valence offset": {"bar": "missed, with a mean error in a change of 0.92 eV, against a bar of 0.35 and 1.76 for predicting no change", "least_change_taken_as_resolved": "0.95 eV"}, "conduction offset": {"bar": "missed, with a mean error in a change of 0.70 eV, against a bar of 0.35 and 1.42 for predicting no change", "least_change_taken_as_resolved": "0.95 eV"}}}, "known_limit": "Our DFT code often warns that a k-mesh, which is shifted off Γ, lacks the crystal's symmetry. For 107 bulk crystals with that warning, the HSE06 gaps were within 0.1 eV of VASP's. Its effect on the slabs is untested.", "warnings": ["Nothing tests how far the two crystals would react in time, or whether this interface could be grown. Other faces, endings or oxygen contents can give very different values."], "caution": "Some of these results are doubtful; see the notes after them.", "substrate": {"formula": "Rb2P3", "space_group": "Fmmm", "lattice_lengths_A": [8.96, 9.588, 14.57], "face": "(001)", "cells_in_the_ending": 1, "outer_planes_before_relaxing": "Rb, P at 1.5 Å, P₂ at 2.6 Å (the cut goes through a plane of Rb₂, and leaves it partly filled, with Rb)", "on_the_relaxed_bare_face": "each element's outermost atom lies at a depth of 0.0 Å for Rb and 1.1 Å for P", "hse06_gap_eV": 1.36, "r2scan_rvv10_gap_without_spin_orbit_coupling_eV": 0.94, "spin_orbit_coupling_included": true, "bare_ionisation_energy_eV": 1.48, "bare_electron_affinity_eV": 0.12}, "film": {"formula": "AgAlSe2", "space_group": "I-42d", "lattice_lengths_A": [5.976, 5.976, 10.875], "face": "(110)", "cells_in_the_ending": 1, "outer_planes_before_relaxing": "AgAlSe, Se at 0.3 Å, AgAlSe at 2.2 Å, Se at 2.4 Å", "on_the_relaxed_bare_face": "each element's outermost atom lies at a depth of 0.0 Å for Se, 1.2 Å for Al and 1.3 Å for Ag", "note": "The lattice lengths are the unstrained crystal's, and the bare levels the strained film's.", "hse06_gap_eV": 2.31, "r2scan_rvv10_gap_without_spin_orbit_coupling_eV": 1.78, "spin_orbit_coupling_included": true, "bare_ionisation_energy_eV": 6.31, "bare_electron_affinity_eV": 4.0}, "fit": "3 cells of AgAlSe₂(110) on 3 of Rb₂P₃(001), with [1-1-1] along [110], in 128.9 Å² and 228 atoms; the film is strained by −1.6% and −5.0% in the plane and +3.4% along its normal", "values": {"valence_offset_eV": -1.51, "conduction_offset_eV": -0.55, "work_of_separation_J_per_m2": 0.4, "shortest_distance_across_A": 3.24, "interface_dipole_eV": 3.32, "alignment": "staggered (type II), with the lower conduction edge in AgAlSe₂ and the higher valence edge in Rb₂P₃"}, "standard_errors": {}, "definitions": {"valence_offset_eV": "The film's valence edge less the substrate's.", "conduction_offset_eV": "The film's conduction edge less the substrate's.", "work_of_separation_J_per_m2": "The energy to part the interface into two relaxed slabs, with the film still strained.", "shortest_distance_across_A": "The shortest distance between an atom of the substrate and one of the film.", "interface_dipole_eV": "How far joining raises the film's levels against the substrate's, from where a common vacuum level puts them."}, "search": ["the learned potential PET-MAD, with D3's dispersion, relaxed 32 placings, and has a work of separation of 0.55 J/m² for this one", "Rb₂P₃ ends, before relaxing and in one cell of its face, in Rb, P at 1.5 Å, P₂ at 2.6 Å (the cut goes through a plane of Rb₂, and leaves it partly filled, with Rb)", "AgAlSe₂ ends, before relaxing and in one cell of its face, in AgAlSe, Se at 0.3 Å, AgAlSe at 2.2 Å, Se at 2.4 Å"], "other_endings": [], "bonding": "shortest distance across 3.24 Å (Se–Rb, the film's atom first); contacts within 1.17 times their covalent radii and 0.7 Å of both atoms' shortest: Se–Rb 8.5 per nm² at 3.24–3.88 Å, Ag–Rb 3.9 per nm² at 3.42–4.15 Å, Al–Rb 2.3 per nm² at 3.84–3.98 Å", "structure": {"cell_A": [[6.562, 0.0, 0.0], [1.332, 19.64, 0.0], [0.0, 0.0, 64.0]], "symbols": "Rb P P P Rb Rb P P P Rb Rb P P P Rb Rb P P P Rb Rb P P P Rb Rb P P P Rb Rb P P P Rb Rb P P P Rb Rb P P P Rb Rb P P P Rb Rb P P P Rb Rb P P P Rb Rb P P P Rb Rb P P P Rb Rb P P P Rb Rb P P P Rb Rb P P P Rb Rb P P P Rb Rb P P P Rb Rb P P P Rb Rb P P P Rb Rb P P P Rb Rb P P P Rb Rb P P P Rb Se Ag Al Se Se Ag Al Se Se Ag Al Se Se Ag Al Se Se Ag Al Se Se Ag Al Se Se Ag Al Se Se Ag Al Se Se Ag Al Se Se Ag Al Se Se Ag Al Se Se Ag Al Se Se Ag Al Se Se Ag Al Se Se Ag Al Se Se Ag Al Se Se Ag Al Se Se Ag Al Se Se Ag Al Se Se Ag Al Se Se Ag Al Se Se Ag Al Se Se Ag Al Se Se Ag Al Se Se Ag Al Se Se Ag Al Se Se Ag Al Se", "substrate_atoms": 120, "positions_from_the_learned_potential_A": [[3.72, 6.57, 7.47], [0.45, 6.56, 8.74], [5.28, 1.33, 9.84], [1.73, 5.23, 9.83], [1.94, 1.9, 10.91], [5.07, 4.66, 10.9], [1.74, 5.22, 11.98], [5.27, 1.33, 11.98], [6.56, 0.0, 13.08], [0.22, 3.27, 14.56], [3.28, -0.0, 14.56], [3.5, 3.27, 16.04], [2.24, 4.63, 17.13], [4.77, 1.92, 17.13], [5.48, 5.12, 18.2], [1.53, 1.43, 18.2], [4.77, 1.92, 19.28], [2.24, 4.63, 19.28], [3.5, 3.27, 20.37], [3.72, 6.55, 21.85], [0.22, 3.27, 21.85], [0.44, 6.55, 23.33], [5.3, 1.35, 24.42], [1.71, 5.19, 24.42], [1.97, 1.84, 25.49], [5.03, 4.7, 25.49], [1.71, 5.19, 26.56], [5.3, 1.35, 26.56], [6.56, 0.0, 27.65], [0.22, 3.27, 29.13], [3.28, 0.0, 29.13], [3.5, 3.27, 30.61], [2.19, 4.61, 31.67], [4.77, 1.97, 31.74], [5.41, 5.22, 32.89], [1.48, 1.41, 32.92], [4.73, 2.0, 33.88], [2.15, 4.6, 33.81], [3.4, 3.29, 34.92], [6.24, 3.88, 36.76], [4.17, 13.12, 7.47], [0.89, 13.1, 8.74], [5.72, 7.88, 9.84], [2.17, 11.78, 9.83], [2.38, 8.44, 10.91], [5.51, 11.21, 10.9], [2.18, 11.76, 11.98], [5.71, 7.88, 11.98], [7.01, 6.55, 13.08], [0.67, 9.82, 14.56], [3.72, 6.55, 14.56], [3.95, 9.82, 16.04], [2.68, 11.17, 17.13], [5.21, 8.47, 17.13], [5.92, 11.66, 18.2], [1.97, 7.98, 18.2], [5.21, 8.47, 19.28], [2.68, 11.17, 19.28], [3.95, 9.82, 20.37], [4.17, 13.09, 21.85], [0.67, 9.82, 21.85], [0.89, 13.09, 23.33], [5.74, 7.9, 24.42], [2.15, 11.74, 24.42], [2.42, 8.39, 25.49], [5.48, 11.25, 25.49], [2.15, 11.74, 26.56], [5.74, 7.9, 26.56], [7.01, 6.55, 27.65], [0.67, 9.82, 29.13], [3.72, 6.55, 29.13], [3.95, 9.82, 30.61], [2.73, 11.19, 31.73], [5.24, 8.51, 31.72], [6.04, 11.75, 32.88], [1.98, 7.98, 33.03], [5.26, 8.53, 33.86], [2.78, 11.2, 33.87], [4.04, 9.88, 34.96], [5.19, 12.53, 36.98], [3.28, 0.02, 7.47], [0.0, 0.01, 8.74], [6.17, 14.42, 9.84], [2.62, 18.32, 9.83], [2.83, 14.99, 10.91], [5.96, 17.75, 10.9], [2.62, 18.31, 11.98], [6.16, 14.43, 11.98], [7.45, 13.09, 13.08], [1.11, 16.37, 14.56], [4.17, 13.09, 14.56], [4.39, 16.37, 16.04], [3.12, 17.72, 17.13], [5.66, 15.01, 17.13], [6.36, 18.21, 18.2], [2.42, 14.52, 18.2], [5.66, 15.01, 19.28], [3.12, 17.72, 19.28], [4.39, 16.37, 20.37], [4.61, 19.64, 21.85], [1.11, 16.37, 21.85], [1.33, 19.64, 23.33], [6.18, 14.45, 24.42], [2.6, 18.28, 24.42], [2.86, 14.94, 25.49], [5.92, 17.8, 25.49], [2.6, 18.28, 26.56], [6.18, 14.45, 26.56], [7.45, 13.09, 27.65], [1.11, 16.37, 29.13], [4.17, 13.09, 29.13], [4.39, 16.37, 30.61], [3.13, 17.72, 31.67], [5.67, 15.06, 31.74], [6.44, 18.33, 32.78], [2.45, 14.52, 33.2], [5.7, 15.14, 33.88], [3.24, 17.82, 33.8], [4.54, 16.58, 34.93], [1.33, 17.0, 36.43], [5.67, 16.94, 56.53], [3.74, 15.84, 55.27], [6.12, 18.81, 55.32], [0.29, 0.2, 55.78], [3.53, 0.44, 53.77], [6.48, 16.23, 54.15], [2.61, 19.32, 53.7], [2.36, 16.96, 53.41], [0.27, 0.57, 51.7], [5.73, 19.23, 51.41], [3.41, 16.01, 51.5], [5.69, 16.64, 51.44], [2.36, 16.73, 49.51], [2.44, 19.33, 49.38], [6.67, 16.05, 49.33], [3.54, 0.6, 49.17], [5.75, 16.96, 47.34], [3.31, 16.06, 47.13], [5.8, 19.32, 47.17], [0.15, 0.37, 47.0], [3.43, 0.36, 45.14], [6.59, 16.05, 45.01], [2.52, 19.32, 44.96], [2.47, 16.96, 44.8], [0.29, 0.62, 42.92], [5.76, 19.31, 42.78], [3.34, 16.02, 42.82], [5.59, 16.71, 42.67], [2.25, 16.66, 40.75], [1.97, 19.23, 40.41], [6.55, 15.87, 40.66], [3.23, 0.57, 40.59], [5.49, 16.85, 38.74], [3.28, 15.06, 38.89], [6.1, 19.07, 39.22], [6.39, 0.39, 37.89], [2.59, 3.85, 56.53], [0.66, 2.75, 55.27], [3.05, 5.72, 55.32], [5.11, 6.74, 55.78], [1.79, 6.99, 53.77], [3.41, 3.13, 54.15], [6.1, 6.23, 53.7], [5.85, 3.87, 53.41], [5.09, 7.11, 51.7], [2.66, 6.14, 51.41], [0.34, 2.92, 51.5], [2.61, 3.54, 51.44], [5.84, 3.64, 49.51], [5.93, 6.23, 49.38], [3.6, 2.96, 49.33], [1.8, 7.14, 49.17], [2.68, 3.87, 47.34], [0.24, 2.96, 47.13], [2.73, 6.23, 47.17], [4.97, 6.91, 47.0], [1.69, 6.91, 45.14], [3.52, 2.96, 45.01], [6.01, 6.23, 44.96], [5.95, 3.87, 44.8], [5.21, 7.14, 42.87], [2.72, 6.36, 42.81], [0.37, 2.99, 42.85], [2.6, 3.73, 42.67], [5.87, 3.74, 40.84], [5.72, 6.39, 40.25], [3.64, 2.94, 40.69], [1.73, 7.11, 40.48], [2.9, 3.8, 38.59], [0.88, 2.23, 39.41], [3.3, 6.09, 39.09], [4.94, 6.97, 37.73], [0.85, 10.4, 56.53], [5.48, 9.3, 55.27], [1.3, 12.27, 55.32], [3.36, 13.29, 55.78], [6.6, 13.53, 53.77], [1.67, 9.68, 54.15], [4.36, 12.77, 53.7], [4.11, 10.42, 53.41], [3.35, 13.66, 51.7], [0.92, 12.69, 51.41], [5.15, 9.46, 51.5], [0.87, 10.09, 51.44], [4.1, 10.18, 49.51], [4.18, 12.78, 49.38], [1.85, 9.5, 49.33], [6.62, 13.69, 49.17], [0.93, 10.42, 47.34], [5.06, 9.51, 47.13], [0.98, 12.77, 47.17], [3.23, 13.46, 47.0], [6.51, 13.46, 45.14], [1.77, 9.51, 45.01], [4.26, 12.78, 44.96], [4.21, 10.42, 44.8], [3.32, 13.66, 42.96], [7.39, 12.84, 42.72], [5.23, 9.52, 42.85], [0.91, 10.22, 42.61], [4.21, 10.21, 40.81], [3.86, 12.83, 40.41], [1.95, 9.52, 40.56], [6.44, 13.53, 40.36], [1.32, 10.44, 38.47], [5.64, 9.14, 38.92], [1.8, 12.79, 38.97], [1.98, 13.84, 36.87]], "relaxed_positions_A": [[3.72, 6.57, 7.47], [0.45, 6.56, 8.74], [5.28, 1.33, 9.84], [1.73, 5.23, 9.83], [1.94, 1.9, 10.91], [5.07, 4.66, 10.9], [1.74, 5.22, 11.98], [5.27, 1.33, 11.98], [6.56, 0.0, 13.08], [0.22, 3.27, 14.56], [3.28, 0.0, 14.56], [3.5, 3.27, 16.04], [2.24, 4.63, 17.13], [4.77, 1.92, 17.13], [5.48, 5.12, 18.2], [1.53, 1.43, 18.2], [4.77, 1.92, 19.28], [2.24, 4.63, 19.28], [3.5, 3.27, 20.37], [3.72, 6.55, 21.85], [0.22, 3.27, 21.85], [0.44, 6.55, 23.33], [5.3, 1.35, 24.42], [1.71, 5.19, 24.42], [1.97, 1.84, 25.49], [5.03, 4.7, 25.49], [1.71, 5.19, 26.56], [5.3, 1.35, 26.56], [6.56, 0.0, 27.65], [0.22, 3.27, 29.13], [3.28, 0.0, 29.13], [3.5, 3.27, 30.61], [2.19, 4.63, 31.69], [4.8, 1.96, 31.75], [5.41, 5.19, 32.83], [1.51, 1.44, 32.87], [4.74, 1.97, 33.88], [2.17, 4.64, 33.82], [3.4, 3.28, 34.94], [6.34, 3.87, 36.56], [4.17, 13.12, 7.47], [0.89, 13.1, 8.74], [5.72, 7.88, 9.84], [2.17, 11.78, 9.83], [2.38, 8.44, 10.91], [5.51, 11.21, 10.9], [2.18, 11.76, 11.98], [5.71, 7.88, 11.98], [7.01, 6.55, 13.08], [0.67, 9.82, 14.56], [3.72, 6.55, 14.56], [3.95, 9.82, 16.04], [2.68, 11.17, 17.13], [5.21, 8.47, 17.13], [5.92, 11.66, 18.2], [1.97, 7.98, 18.2], [5.21, 8.47, 19.28], [2.68, 11.17, 19.28], [3.95, 9.82, 20.37], [4.17, 13.09, 21.85], [0.67, 9.82, 21.85], [0.89, 13.09, 23.33], [5.74, 7.9, 24.42], [2.15, 11.74, 24.42], [2.42, 8.39, 25.49], [5.48, 11.25, 25.49], [2.15, 11.74, 26.56], [5.74, 7.9, 26.56], [7.01, 6.55, 27.65], [0.67, 9.82, 29.13], [3.72, 6.55, 29.13], [3.95, 9.82, 30.61], [2.72, 11.2, 31.76], [5.25, 8.5, 31.75], [6.02, 11.73, 32.85], [2.01, 8.0, 33.06], [5.3, 8.54, 33.88], [2.79, 11.22, 33.89], [4.05, 9.88, 35.0], [5.15, 12.69, 36.83], [3.28, 0.02, 7.47], [0.0, 0.01, 8.74], [6.17, 14.42, 9.84], [2.62, 18.32, 9.83], [2.83, 14.99, 10.91], [5.96, 17.75, 10.9], [2.62, 18.31, 11.98], [6.16, 14.43, 11.98], [7.45, 13.09, 13.08], [1.11, 16.37, 14.56], [4.17, 13.09, 14.56], [4.39, 16.37, 16.04], [3.12, 17.72, 17.13], [5.66, 15.01, 17.13], [6.36, 18.21, 18.2], [2.42, 14.52, 18.2], [5.66, 15.01, 19.28], [3.12, 17.72, 19.28], [4.39, 16.37, 20.37], [4.61, 19.64, 21.85], [1.11, 16.37, 21.85], [1.33, 19.64, 23.33], [6.18, 14.45, 24.42], [2.6, 18.28, 24.42], [2.86, 14.94, 25.49], [5.92, 17.8, 25.49], [2.6, 18.28, 26.56], [6.18, 14.45, 26.56], [7.45, 13.09, 27.65], [1.11, 16.37, 29.13], [4.17, 13.09, 29.13], [4.39, 16.37, 30.61], [3.11, 17.74, 31.68], [5.67, 15.03, 31.75], [6.42, 18.3, 32.72], [2.47, 14.54, 33.17], [5.73, 15.14, 33.89], [3.26, 17.88, 33.8], [4.55, 16.6, 34.94], [1.29, 17.04, 36.33], [5.67, 16.92, 56.56], [3.74, 15.81, 55.31], [6.12, 18.78, 55.36], [0.29, 0.17, 55.82], [3.53, 0.41, 53.81], [6.49, 16.2, 54.19], [2.61, 19.29, 53.74], [2.36, 16.94, 53.45], [0.28, 0.54, 51.74], [5.73, 19.21, 51.45], [3.41, 15.98, 51.54], [5.69, 16.61, 51.48], [2.36, 16.7, 49.54], [2.44, 19.3, 49.41], [6.67, 16.02, 49.37], [3.55, 0.57, 49.21], [5.75, 16.93, 47.37], [3.32, 16.03, 47.16], [5.8, 19.29, 47.21], [0.15, 0.34, 47.04], [3.44, 0.33, 45.18], [6.59, 16.02, 45.04], [2.52, 19.29, 45.0], [2.47, 16.93, 44.84], [0.33, 0.59, 42.95], [5.78, 19.27, 42.83], [3.34, 15.99, 42.83], [5.59, 16.68, 42.69], [2.24, 16.66, 40.78], [2.04, 19.23, 40.39], [6.54, 15.85, 40.66], [3.28, 0.55, 40.63], [5.49, 16.84, 38.74], [3.28, 15.04, 38.89], [6.08, 19.05, 39.2], [6.42, 0.39, 37.95], [2.6, 3.82, 56.56], [0.66, 2.72, 55.31], [3.05, 5.69, 55.36], [5.11, 6.72, 55.82], [1.79, 6.96, 53.81], [3.41, 3.1, 54.19], [6.1, 6.2, 53.74], [5.85, 3.84, 53.45], [5.09, 7.08, 51.74], [2.66, 6.11, 51.45], [0.34, 2.89, 51.54], [2.61, 3.51, 51.48], [5.84, 3.61, 49.54], [5.93, 6.2, 49.41], [3.6, 2.93, 49.37], [1.8, 7.11, 49.21], [2.68, 3.84, 47.37], [0.24, 2.94, 47.16], [2.73, 6.2, 47.21], [4.97, 6.88, 47.04], [1.69, 6.88, 45.18], [3.52, 2.93, 45.04], [6.01, 6.2, 45.0], [5.96, 3.84, 44.84], [5.22, 7.11, 42.92], [2.72, 6.36, 42.81], [0.37, 2.96, 42.88], [2.6, 3.72, 42.71], [5.85, 3.76, 40.91], [5.7, 6.42, 40.26], [3.63, 2.92, 40.72], [1.72, 7.12, 40.49], [2.88, 3.77, 38.62], [0.79, 2.28, 39.42], [3.25, 6.07, 39.07], [4.93, 6.92, 37.78], [0.85, 10.37, 56.56], [5.48, 9.27, 55.31], [1.31, 12.24, 55.36], [3.37, 13.26, 55.82], [6.6, 13.51, 53.81], [1.67, 9.65, 54.19], [4.36, 12.74, 53.74], [4.11, 10.39, 53.45], [3.35, 13.63, 51.74], [0.92, 12.66, 51.45], [5.16, 9.43, 51.54], [0.87, 10.06, 51.48], [4.1, 10.15, 49.54], [4.19, 12.75, 49.41], [1.86, 9.47, 49.37], [6.62, 13.66, 49.21], [0.93, 10.39, 47.37], [5.06, 9.48, 47.16], [0.98, 12.75, 47.21], [3.23, 13.43, 47.04], [6.51, 13.43, 45.18], [1.78, 9.48, 45.04], [4.26, 12.75, 45.0], [4.21, 10.39, 44.84], [3.34, 13.63, 43.0], [7.39, 12.86, 42.71], [5.23, 9.5, 42.87], [0.91, 10.2, 42.64], [4.19, 10.2, 40.85], [3.86, 12.82, 40.38], [1.93, 9.54, 40.56], [6.44, 13.51, 40.38], [1.27, 10.42, 38.48], [5.59, 9.14, 38.92], [1.79, 12.8, 38.95], [1.89, 13.9, 36.88]], "largest_force_eV_per_A": 0.028}, "notes_on_the_results": {"warnings": ["Rb₂P₃'s bare levels, and so the dipole, are those of its partly filled plane, and may be far from a real surface's. So may the line-up, where the crystals hardly bond.", "The joined cell has next to no gap in r²SCAN, so the offsets depend on how the states there are filled.", "The joined cell has rearranged, moving an atom of Rb in Rb₂P₃ by 3.6 Å and an atom of Se in AgAlSe₂ by 2.0 Å, and another search could end elsewhere."]}, "run_times": ["structure search with the learned potential PET-MAD and D3 (228 atoms): 356 s on 16 vCPUs (AMD EPYC).", "r²SCAN+rVV10 potentials and edges of a bulk crystal in our DFT code, 2 runs (8 to 10 atoms): 6 to 9 s each on 16 vCPUs (AMD EPYC, Intel Xeon).", "HSE06 band edges of a bulk crystal in our DFT code, 2 runs (8 to 10 atoms): 9 to 11 s each on 16 vCPUs (AMD EPYC).", "r²SCAN+rVV10 relaxation of a slab in our DFT code (228 atoms): 2,186 s on 60 vCPUs (Intel Xeon).", "r²SCAN+rVV10 single point of a slab in our DFT code (228 atoms): 756 s on 60 vCPUs (Intel Xeon).", "r²SCAN+rVV10 relaxation of a slab in our DFT code, 2 runs (108 to 120 atoms): 231 to 245 s each on 16 vCPUs (AMD EPYC).", "r²SCAN+rVV10 single point of a slab in our DFT code, 2 runs (108 to 120 atoms): 101 to 166 s each on 16 vCPUs (AMD EPYC)."]}